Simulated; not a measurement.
{"formula": "Ba5Ta2O9(O2)", "space_group": "C2/c", "property": "infrared spectrum", "method": {"name": "r²SCAN, from the harmonic vibrations at Γ and the Born charges", "program": "dft", "known_error": "In our tests of r²SCAN on 200 measured infrared and Raman lines of 41 crystals, half of the frequencies were within 1.6% and nine in ten within 7%, soft ones worst, but no intensity was compared with a measurement."}, "notes": ["By symmetry, the optical modes are 26Ag + 28Bg, seen in Raman spectra alone; and 25Au + 26Bu, seen in infrared spectra alone.", "Only a few kinds of bond are examined in naming a mode's motion, so it may also stretch others.", "The lines are at their harmonic, transverse frequencies, and a negative one is imaginary. Stability away from Γ wasn't calculated. Intensities are areas, averaged over directions and for a mole of the formula as it's written. A relative one has the largest as 100, and is null where symmetry forbids the line. Brackets give the direction of the field that is absorbed. Only the main shares of the kinetic energy are given.", "The values leave out spin–orbit coupling.", "The remaining notes are on the crystal's structure and ground state.", "In a wide-gap oxide of Ti, V, Nb, Ta, Mo or W, the gap in r²SCAN is typically 0 to 15% below the measured edge of absorption, by our tests."], "caution": "Some of these results are doubtful; see the notes after them.", "structure": {"cell": {"a": 6.081, "b": 10.473, "c": 18.379, "beta": 91.6}, "sites": [["Ba", "4e", 0, 0.1628, 0.25], ["Ba", "8f", 0.0013, 0.4992, 0.3615], ["Ba", "8f", 0.0102, 0.1641, 0.4771], ["Ta", "8f", 0.0086, 0.1674, 0.6702], ["O", "4e", 0, 0.6859, 0.25], ["O", "8f", 0.0271, 0.0067, 0.6234], ["O", "8f", 0.1055, 0.4635, 0.5008], ["O", "8f", 0.2069, 0.2438, 0.8925], ["O", "8f", 0.2187, 0.0972, 0.757], ["O", "8f", 0.2403, 0.256, 0.3722]], "relaxed_in": "r²SCAN", "starting_structure": "a guess, made by putting other elements into another crystal's structure, and relaxing or resizing it with learned potentials"}, "values": {"infrared_active_lines": 51, "strongest_line_cm-1": 277, "its_intensity_km_per_mol": 2386, "total_intensity_km_per_mol": 14094, "highest_polar_longitudinal_frequency_cm-1": 810, "lines": [{"frequency_cm-1": -7, "symmetry": "Bu (⊥ b)", "relative_intensity": 2, "raman_active": false, "kinetic_energy": "O 73%, Ba 26%"}, {"frequency_cm-1": 32, "symmetry": "Au (∥ b)", "relative_intensity": 10, "raman_active": false, "kinetic_energy": "O 58%, Ba 41%"}, {"frequency_cm-1": 33, "symmetry": "Bu (⊥ b)", "relative_intensity": 0, "raman_active": false, "kinetic_energy": "O 93%"}, {"frequency_cm-1": 33, "symmetry": "Bg", "relative_intensity": null, "raman_active": true, "kinetic_energy": "O 86%"}, {"frequency_cm-1": 38, "symmetry": "Ag", "relative_intensity": null, "raman_active": true, "kinetic_energy": "Ba 55%, Ta 33%"}, {"frequency_cm-1": 41, "symmetry": "Bu (⊥ b)", "relative_intensity": 0, "raman_active": false, "kinetic_energy": "Ba 62%, Ta 24%"}, {"frequency_cm-1": 41, "symmetry": "Bg", "relative_intensity": null, "raman_active": true, "kinetic_energy": "Ba 58%, Ta 23%, O 19%"}, {"frequency_cm-1": 42, "symmetry": "Au (∥ b)", "relative_intensity": 0, "raman_active": false, "kinetic_energy": "Ba 60%, Ta 24%, O 16%"}, {"frequency_cm-1": 54, "symmetry": "Bg", "relative_intensity": null, "raman_active": true, "kinetic_energy": "Ba 72%, O 18%"}, {"frequency_cm-1": 67, "symmetry": "Bu (⊥ b)", "relative_intensity": 7, "raman_active": false, "kinetic_energy": "Ba 81%"}, {"frequency_cm-1": 68, "symmetry": "Ag", "relative_intensity": null, "raman_active": true, "kinetic_energy": "Ba 51%, Ta 36%"}, {"frequency_cm-1": 68, "symmetry": "Bg", "relative_intensity": null, "raman_active": true, "kinetic_energy": "Ba 59%, Ta 30%"}, {"frequency_cm-1": 79, "symmetry": "Au (∥ b)", "relative_intensity": 11, "raman_active": false, "kinetic_energy": "Ba 80%, O 19%"}, {"frequency_cm-1": 80, "symmetry": "Bg", "relative_intensity": null, "raman_active": true, "kinetic_energy": "Ba 60%, O 30%"}, {"frequency_cm-1": 83, "symmetry": "Ag", "relative_intensity": null, "raman_active": true, "kinetic_energy": "Ba 74%, O 21%"}, {"frequency_cm-1": 85, "symmetry": "Bg", "relative_intensity": null, "raman_active": true, "kinetic_energy": "Ba 55%, O 28%, Ta 17%"}, {"frequency_cm-1": 87, "symmetry": "Bu (⊥ b)", "relative_intensity": 0, "raman_active": false, "kinetic_energy": "Ba 81%"}, {"frequency_cm-1": 88, "symmetry": "Ag", "relative_intensity": null, "raman_active": true, "kinetic_energy": "Ba 51%, O 36%"}, {"frequency_cm-1": 89, "symmetry": "Bu (⊥ b)", "relative_intensity": 1, "raman_active": false, "kinetic_energy": "Ba 87%"}, {"frequency_cm-1": 90, "symmetry": "Bu (⊥ b)", "relative_intensity": 0, "raman_active": false, "kinetic_energy": "Ba 78%"}, {"frequency_cm-1": 92, "symmetry": "Au (∥ b)", "relative_intensity": 3, "raman_active": false, "kinetic_energy": "Ba 60%, O 35%"}, {"frequency_cm-1": 95, "symmetry": "Ag", "relative_intensity": null, "raman_active": true, "kinetic_energy": "Ba 73%, O 25%"}, {"frequency_cm-1": 96, "symmetry": "Au (∥ b)", "relative_intensity": 2, "raman_active": false, "kinetic_energy": "Ba 74%, O 23%"}, {"frequency_cm-1": 100, "symmetry": "Bg", "relative_intensity": null, "raman_active": true, "kinetic_energy": "Ba 52%, Ta 37%"}, {"frequency_cm-1": 101, "symmetry": "Au (∥ b)", "relative_intensity": 2, "raman_active": false, "kinetic_energy": "Ba 60%, O 33%"}, {"frequency_cm-1": 103, "symmetry": "Au (∥ b)", "relative_intensity": 0, "raman_active": false, "kinetic_energy": "Ba 90%"}, {"frequency_cm-1": 105, "symmetry": "Bu (⊥ b)", "relative_intensity": 4, "raman_active": false, "kinetic_energy": "Ba 83%"}, {"frequency_cm-1": 106, "symmetry": "Bg", "relative_intensity": null, "raman_active": true, "kinetic_energy": "Ba 63%, O 20%, Ta 16%"}, {"frequency_cm-1": 108, "symmetry": "Ag", "relative_intensity": null, "raman_active": true, "kinetic_energy": "Ba 75%"}, {"frequency_cm-1": 111, "symmetry": "Au (∥ b)", "relative_intensity": 8, "raman_active": false, "kinetic_energy": "Ba 44%, O 39%, Ta 17%"}, {"frequency_cm-1": 112, "symmetry": "Bu (⊥ b)", "relative_intensity": 8, "raman_active": false, "kinetic_energy": "Ba 56%, O 32%"}, {"frequency_cm-1": 113, "symmetry": "Bg", "relative_intensity": null, "raman_active": true, "kinetic_energy": "Ba 90%"}, {"frequency_cm-1": 114, "symmetry": "Ag", "relative_intensity": null, "raman_active": true, "kinetic_energy": "Ba 63%, O 35%"}, {"frequency_cm-1": 114, "symmetry": "Bu (⊥ b)", "relative_intensity": 17, "raman_active": false, "kinetic_energy": "O 39%, Ba 33%, Ta 28%"}, {"frequency_cm-1": 116, "symmetry": "Bg", "relative_intensity": null, "raman_active": true, "kinetic_energy": "Ba 94%"}, {"frequency_cm-1": 122, "symmetry": "Bg", "relative_intensity": null, "raman_active": true, "kinetic_energy": "Ba 91%"}, {"frequency_cm-1": 122, "symmetry": "Ag", "relative_intensity": null, "raman_active": true, "kinetic_energy": "Ba 78%, O 20%"}, {"frequency_cm-1": 127, "symmetry": "Au (∥ b)", "relative_intensity": 1, "raman_active": false, "kinetic_energy": "O 45%, Ba 43%"}, {"frequency_cm-1": 128, "symmetry": "Au (∥ b)", "relative_intensity": 1, "raman_active": false, "kinetic_energy": "Ba 51%, O 36%"}, {"frequency_cm-1": 128, "symmetry": "Ag", "relative_intensity": null, "raman_active": true, "kinetic_energy": "O 54%, Ba 41%"}, {"frequency_cm-1": 135, "symmetry": "Ag", "relative_intensity": null, "raman_active": true, "kinetic_energy": "Ba 94%"}, {"frequency_cm-1": 137, "symmetry": "Bg", "relative_intensity": null, "raman_active": true, "kinetic_energy": "Ba 61%, Ta 33%"}, {"frequency_cm-1": 148, "symmetry": "Bu (⊥ b)", "relative_intensity": 28, "raman_active": false, "kinetic_energy": "Ba 67%, O 18%"}, {"frequency_cm-1": 151, "symmetry": "Ag", "relative_intensity": null, "raman_active": true, "kinetic_energy": "O 86%", "motion": "turns O₂ groups"}, {"frequency_cm-1": 154, "symmetry": "Bg", "relative_intensity": null, "raman_active": true, "kinetic_energy": "O 96%", "motion": "turns O₂ groups"}, {"frequency_cm-1": 157, "symmetry": "Bu (⊥ b)", "relative_intensity": 1, "raman_active": false, "kinetic_energy": "O 53%, Ta 39%"}, {"frequency_cm-1": 157, "symmetry": "Au (∥ b)", "relative_intensity": 0, "raman_active": false, "kinetic_energy": "O 56%, Ta 39%"}, {"frequency_cm-1": 160, "symmetry": "Bg", "relative_intensity": null, "raman_active": true, "kinetic_energy": "O 56%, Ta 30%"}, {"frequency_cm-1": 164, "symmetry": "Ag", "relative_intensity": null, "raman_active": true, "kinetic_energy": "O 64%, Ta 22%"}, {"frequency_cm-1": 166, "symmetry": "Au (∥ b)", "relative_intensity": 2, "raman_active": false, "kinetic_energy": "O 84%"}, {"frequency_cm-1": 167, "symmetry": "Bu (⊥ b)", "relative_intensity": 0, "raman_active": false, "kinetic_energy": "O 90%"}, {"frequency_cm-1": 169, "symmetry": "Bg", "relative_intensity": null, "raman_active": true, "kinetic_energy": "O 78%"}, {"frequency_cm-1": 170, "symmetry": "Ag", "relative_intensity": null, "raman_active": true, "kinetic_energy": "O 67%, Ta 22%"}, {"frequency_cm-1": 175, "symmetry": "Bg", "relative_intensity": null, "raman_active": true, "kinetic_energy": "O 87%"}, {"frequency_cm-1": 179, "symmetry": "Bu (⊥ b)", "relative_intensity": 0, "raman_active": false, "kinetic_energy": "O 90%"}, {"frequency_cm-1": 189, "symmetry": "Bu (⊥ b)", "relative_intensity": 10, "raman_active": false, "kinetic_energy": "O 96%", "motion": "shifts O₂ groups"}, {"frequency_cm-1": 195, "symmetry": "Au (∥ b)", "relative_intensity": 3, "raman_active": false, "kinetic_energy": "O 95%", "motion": "shifts O₂ groups"}, {"frequency_cm-1": 227, "symmetry": "Ag", "relative_intensity": null, "raman_active": true, "kinetic_energy": "Ta 84%"}, {"frequency_cm-1": 236, "symmetry": "Au (∥ b)", "relative_intensity": 0, "raman_active": false, "kinetic_energy": "Ta 72%"}, {"frequency_cm-1": 277, "symmetry": "Bu (⊥ b)", "relative_intensity": 100, "raman_active": false, "kinetic_energy": "O 78%, Ta 16%"}, {"frequency_cm-1": 293, "symmetry": "Ag", "relative_intensity": null, "raman_active": true, "kinetic_energy": "O 81%, Ta 17%"}, {"frequency_cm-1": 295, "symmetry": "Au (∥ b)", "relative_intensity": 18, "raman_active": false, "kinetic_energy": "O 81%, Ta 17%"}, {"frequency_cm-1": 298, "symmetry": "Bg", "relative_intensity": null, "raman_active": true, "kinetic_energy": "O 92%"}, {"frequency_cm-1": 300, "symmetry": "Au (∥ b)", "relative_intensity": 0, "raman_active": false, "kinetic_energy": "O 96%"}, {"frequency_cm-1": 300, "symmetry": "Ag", "relative_intensity": null, "raman_active": true, "kinetic_energy": "O 98%"}, {"frequency_cm-1": 301, "symmetry": "Bg", "relative_intensity": null, "raman_active": true, "kinetic_energy": "O 87%"}, {"frequency_cm-1": 302, "symmetry": "Bu (⊥ b)", "relative_intensity": 8, "raman_active": false, "kinetic_energy": "O 91%"}, {"frequency_cm-1": 305, "symmetry": "Bu (⊥ b)", "relative_intensity": 11, "raman_active": false, "kinetic_energy": "O 89%"}, {"frequency_cm-1": 320, "symmetry": "Ag", "relative_intensity": null, "raman_active": true, "kinetic_energy": "O 90%"}, {"frequency_cm-1": 320, "symmetry": "Bg", "relative_intensity": null, "raman_active": true, "kinetic_energy": "O 92%", "motion": "turns O₂ groups"}, {"frequency_cm-1": 322, "symmetry": "Bu (⊥ b)", "relative_intensity": 15, "raman_active": false, "kinetic_energy": "O 88%"}, {"frequency_cm-1": 324, "symmetry": "Au (∥ b)", "relative_intensity": 29, "raman_active": false, "kinetic_energy": "O 87%"}, {"frequency_cm-1": 329, "symmetry": "Ag", "relative_intensity": null, "raman_active": true, "kinetic_energy": "O 96%", "motion": "turns O₂ groups"}, {"frequency_cm-1": 336, "symmetry": "Bg", "relative_intensity": null, "raman_active": true, "kinetic_energy": "O 95%"}, {"frequency_cm-1": 338, "symmetry": "Au (∥ b)", "relative_intensity": 0, "raman_active": false, "kinetic_energy": "O 91%", "motion": "shifts O₂ groups"}, {"frequency_cm-1": 338, "symmetry": "Bu (⊥ b)", "relative_intensity": 13, "raman_active": false, "kinetic_energy": "O 93%"}, {"frequency_cm-1": 370, "symmetry": "Bg", "relative_intensity": null, "raman_active": true, "kinetic_energy": "O 94%"}, {"frequency_cm-1": 380, "symmetry": "Ag", "relative_intensity": null, "raman_active": true, "kinetic_energy": "O 91%"}, {"frequency_cm-1": 396, "symmetry": "Au (∥ b)", "relative_intensity": 0, "raman_active": false, "kinetic_energy": "O 91%"}, {"frequency_cm-1": 428, "symmetry": "Bu (⊥ b)", "relative_intensity": 1, "raman_active": false, "kinetic_energy": "O 100%", "motion": "stretches Ta–O"}, {"frequency_cm-1": 428, "symmetry": "Bg", "relative_intensity": null, "raman_active": true, "kinetic_energy": "O 100%", "motion": "stretches Ta–O"}, {"frequency_cm-1": 438, "symmetry": "Ag", "relative_intensity": null, "raman_active": true, "kinetic_energy": "O 100%", "motion": "stretches Ta–O"}, {"frequency_cm-1": 438, "symmetry": "Au (∥ b)", "relative_intensity": 6, "raman_active": false, "kinetic_energy": "O 100%", "motion": "stretches Ta–O"}, {"frequency_cm-1": 452, "symmetry": "Ag", "relative_intensity": null, "raman_active": true, "kinetic_energy": "O 99%", "motion": "stretches Ta–O"}, {"frequency_cm-1": 452, "symmetry": "Au (∥ b)", "relative_intensity": 4, "raman_active": false, "kinetic_energy": "O 99%", "motion": "stretches Ta–O"}, {"frequency_cm-1": 453, "symmetry": "Bu (⊥ b)", "relative_intensity": 14, "raman_active": false, "kinetic_energy": "O 99%", "motion": "stretches Ta–O"}, {"frequency_cm-1": 453, "symmetry": "Bg", "relative_intensity": null, "raman_active": true, "kinetic_energy": "O 99%", "motion": "stretches Ta–O"}, {"frequency_cm-1": 517, "symmetry": "Bu (⊥ b)", "relative_intensity": 59, "raman_active": false, "kinetic_energy": "O 93%", "motion": "stretches Ta–O"}, {"frequency_cm-1": 576, "symmetry": "Ag", "relative_intensity": null, "raman_active": true, "kinetic_energy": "O 97%", "motion": "stretches Ta–O"}, {"frequency_cm-1": 576, "symmetry": "Au (∥ b)", "relative_intensity": 0, "raman_active": false, "kinetic_energy": "O 97%", "motion": "stretches Ta–O"}, {"frequency_cm-1": 593, "symmetry": "Bg", "relative_intensity": null, "raman_active": true, "kinetic_energy": "O 92%", "motion": "stretches Ta–O"}, {"frequency_cm-1": 616, "symmetry": "Ag", "relative_intensity": null, "raman_active": true, "kinetic_energy": "O 95%", "motion": "stretches Ta–O"}, {"frequency_cm-1": 616, "symmetry": "Bu (⊥ b)", "relative_intensity": 62, "raman_active": false, "kinetic_energy": "O 94%", "motion": "stretches Ta–O"}, {"frequency_cm-1": 618, "symmetry": "Au (∥ b)", "relative_intensity": 26, "raman_active": false, "kinetic_energy": "O 95%", "motion": "stretches Ta–O"}, {"frequency_cm-1": 620, "symmetry": "Bg", "relative_intensity": null, "raman_active": true, "kinetic_energy": "O 94%", "motion": "stretches Ta–O"}, {"frequency_cm-1": 630, "symmetry": "Ag", "relative_intensity": null, "raman_active": true, "kinetic_energy": "O 94%", "motion": "stretches Ta–O"}, {"frequency_cm-1": 631, "symmetry": "Bu (⊥ b)", "relative_intensity": 18, "raman_active": false, "kinetic_energy": "O 94%", "motion": "stretches Ta–O"}, {"frequency_cm-1": 631, "symmetry": "Au (∥ b)", "relative_intensity": 57, "raman_active": false, "kinetic_energy": "O 94%", "motion": "stretches Ta–O"}, {"frequency_cm-1": 632, "symmetry": "Bg", "relative_intensity": null, "raman_active": true, "kinetic_energy": "O 94%", "motion": "stretches Ta–O"}, {"frequency_cm-1": 773, "symmetry": "Bu (⊥ b)", "relative_intensity": 24, "raman_active": false, "kinetic_energy": "O 100%", "motion": "stretches Ta–O"}, {"frequency_cm-1": 795, "symmetry": "Bg", "relative_intensity": null, "raman_active": true, "kinetic_energy": "O 98%", "motion": "stretches Ta–O"}, {"frequency_cm-1": 806, "symmetry": "Ag", "relative_intensity": null, "raman_active": true, "kinetic_energy": "O 97%", "motion": "stretches Ta–O"}, {"frequency_cm-1": 810, "symmetry": "Au (∥ b)", "relative_intensity": 0, "raman_active": false, "kinetic_energy": "O 97%", "motion": "stretches Ta–O"}, {"frequency_cm-1": 856, "symmetry": "Bg", "relative_intensity": null, "raman_active": true, "kinetic_energy": "O 100%", "motion": "stretches O–O"}, {"frequency_cm-1": 856, "symmetry": "Ag", "relative_intensity": null, "raman_active": true, "kinetic_energy": "O 100%", "motion": "stretches O–O"}]}, "ground_state": {"method": "r²SCAN", "program": "dft", "energy_above_hull_meV_per_atom": 0, "magnetic_order": "none"}, "notes_on_the_results": {"notes": ["The Born charges, as means over directions and each element's atoms, are 2.88 for Ba, 5.29 for Ta and −2.27 for O. A line's dipole needn't follow from the mean Born charges, since their principal values run from 2.19 to 3.61 for Ba and from −4.15 to −1.09 for O.", "The lowest vibration at Γ, at 7i cm⁻¹, is too near zero to tell whether the crystal would distort."]}, "run_times": {"this_property": ["r²SCAN DFPT Γ-point phonons, permittivity and Born charges with their ground state (36 atoms, 24 k-points, further k-points of its own for the field's response): 2.3 min on 16 vCPUs (Intel Xeon)."]}}